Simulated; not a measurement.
{"formula": "Cs2Lu2Sb2S", "space_group": "I4/mmm", "property": "orbital make-up of the electronic states", "method": {"name": "r²SCAN+rVV10, with Löwdin's projections of the states", "program": "our DFT code", "known_error": "In our tests on 61 crystals, our DFT code and VASP agreed within 0.05 eV on a centre and 1 point on a share nine times in ten, but another choice of orbitals often changes a share by 10 to 60% of itself, and typically moves a centre by 0.1 eV, or by 0.3 for an early metal's d and 0.7 for a metal's p."}, "notes": ["Our DFT code projects the states on free atoms' orbitals, made orthogonal by Löwdin's method, and our own script averages over energy, so counts and shares are approximate.", "A shell's centre is the mean energy of the middle 80% of its filled states, over all its element's atoms, and its marks are the means around their 10% and 90% points. Its count includes its share of the bonds, so a formally empty shell has one too.", "Densities of states are of both spins, and are converged to about 5%, except beside narrow peaks and in dips. Those at the Fermi level are averaged over about 0.1 eV, so beside a steep edge they take in its tail.", "The empty d shell of Cs isn't projected on, though those of Ca, Sr and Ba are. So the other atoms' figures take in part of that weight, and can read up to about a fifth higher than they would beside one of those three.", "The rest of the states lies in shells that aren't named, such as most elements' outer s, or in no orbital, as between the atoms. Most metals' empty p shells aren't projected on, so their neighbours' counts and shares take in part of that weight.", "The d shell of Lu is wide enough to take in part of the neighbours' states, so its weight in the filled states and at the Fermi level can be too high.", "r²SCAN puts Lu's filled 4f levels too high, so their centre is too shallow.", "These states are calculated without spin–orbit coupling, which would split Cs 5p, Lu 4f and Sb 5p."], "values": {"filled_shells": {"Cs 5p": {"electrons_per_atom": 6.0, "centre_eV": -9.7, "lower_mark_eV": -10.0, "upper_mark_eV": -9.3}, "Lu 5d": {"electrons_per_atom": 2.0, "centre_eV": null, "lower_mark_eV": null, "upper_mark_eV": -1.2}, "Lu 4f": {"electrons_per_atom": 14.0, "centre_eV": -5.43, "lower_mark_eV": -5.6, "upper_mark_eV": -5.3}, "Sb 5s": {"electrons_per_atom": 1.6, "centre_eV": -8.42, "lower_mark_eV": -9.4, "upper_mark_eV": -6.6}, "Sb 5p": {"electrons_per_atom": 4.2, "centre_eV": -1.54, "lower_mark_eV": -2.8, "upper_mark_eV": -0.4}, "S 3p": {"electrons_per_atom": 4.7, "centre_eV": -4.7, "lower_mark_eV": -6.0, "upper_mark_eV": -3.3}}, "states_at_the_fermi_level_per_eV_per_atom": 0.22, "mean_states_per_eV_per_atom_in_ranges_from_the_fermi_level": {"−1.5 to 0 eV": 0.58, "−0.3 to 0 eV": 0.44, "0 to 0.3 eV": 0.073, "0 to 1.5 eV": 0.2}, "shares_at_the_fermi_level_percent": {"Sb 5p": 77, "Lu 5d": 10, "S 3p": 3, "Sb 5s": 1, "the rest": 9}, "states_at_the_fermi_level_per_eV_per_atom_of_its_element": {"Lu 5d": 0.075, "Lu 4f": 0.003, "Sb 5s": 0.005, "Sb 5p": 0.6, "S 3p": 0.049}}, "structure": {"cell": {"a": 5.107, "c": 19.19}, "sites": [["Cs", "4e", 0, 0, 0.1835], ["Lu", "4c", 0, 0.5, 0], ["Sb", "4e", 0, 0, 0.3984], ["S", "2a", 0, 0, 0]], "relaxed_in": "r²SCAN+rVV10", "starting_structure": "a guess, made by putting other elements into another crystal's structure, and relaxing or resizing it with learned potentials"}, "ground_state": {"method": "r²SCAN+rVV10", "program": "our DFT code", "energy_above_hull_meV_per_atom": 9, "magnetic_order": "none"}, "notes_on_the_results": {"notes": ["Part of Lu 5d lies far down, among the s bands, which pull its lower mark down to −10.3 eV, and can pull its centre too, which comes out at −3.52 eV, so neither is given as a value.", "Energies are from the Fermi level, and states are counted down to −12 eV, or −17 for Cs 5p, Lu 5d, Sb 5s, Sb 5p and S 3p. A shell may have gaps between its marks, so its centre is a mean and needn't be a level. Weight in a distant band can pull a mark far out, and the centre too.", "Within 1.5 eV of the Fermi level the density of states, per eV and atom and averaged over about 0.1 eV, is highest (2.09) at −1.40 eV. It stays above half of that from −1.63 to −1.27 eV, which reaches beyond those 1.5 eV. Within 1.5 eV of the Fermi level it is lowest (0.055) at +0.20 eV."]}, "run_times": {"this_property": ["Our DFT code, r²SCAN+rVV10 single point with density of states (7 atoms, 7×7×7 k-mesh, 13×13×13 k-mesh for the density of states): 43 s on 16 vCPUs (Intel Xeon)."]}}